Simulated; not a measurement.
{"series": "Ir clusters on monolayer MoTe₂", "what_changes": "the number of atoms", "about": "These values are gathered from the members' own records, and the series may have further members that aren't given here. A pair of members is compared in the methods that have both. The methods disagree on it if two put it in opposite orders, each by more than any stated margin, and it's otherwise too close to tell if one is within that margin. Signs are counted likewise. A percentage is null where the mean size is within the margin. Agreement between methods doesn't show that they're right.", "quantities": [{"quantity": "heaped less flat, for the whole cluster (positive if flat is lower), in eV", "methods_and_checks": ["Slab DFT in our DFT code, on the lowest flat and heaped clusters that a search with learned potentials and DFT found. Each semilocal method relaxed those, and any hybrid's or VASP's values are single points. A positive binding is a gain. One that breaks or much stretches a bond of the slab counts as reacted, and is used only where no other was found, or where most clusters react. A cluster is heaped if an atom sits on top of others, or stands over 1.2 Å above one and clearly further from the slab, so an upright one counts. Any other is called flat, and can be tilted, puckered or even three-dimensional. Either may be a saddle. This method missed our own marks against measurements. In r²SCAN+rVV10, dimers' binding on metals had a median error of 47% (0.09 eV; always guessing the measured median gives 34%), too strong in 6 of 14, with the right sign in 10 of 11 changes over 0.1 eV. Lone atoms' binding, nearly all on metals, had a median error of 26% (0.53 eV; always guessing the measured median gives 15%), too strong in 21 of 26, with the right sign in 48 of 62 changes over 0.1 eV. Whether the flat cluster of six is the lower gave the observed wetting in 50 of 59 pairs, and wrongly said 'wets' in 9 and 'does not wet' in 0, while guessing that metals alone are wetted gets 50. No nitride, silica or passivated face was among these. The search can miss a form's lowest cluster, and the slab, its mesh or a sheet's cell can be too small. A search of twice the effort from another seed, on 25 random pairs whose surface mostly stays intact, ended over 0.1 eV lower for 8 of 129 structures and as much higher for 1 (by at most 1.2 eV, or 11% of that one's binding against free atoms). It found 6 forms that the first hadn't, and missed 3. With a denser mesh (and a metal one layer thicker) or a wider sheet, the binding per atom of 12 clusters of four against free atoms moved by at most 0.09 eV (2%). Heaped less flat moved by at most 0.11 eV (10% of its mean size), but for one case whose new search missed the lowest heap, by 2.0 eV."], "members": [{"member": "2 atoms", "note": "A reacted structure lies 2.2 eV lower in r²SCAN+rVV10. Its own record lists doubts.", "r²SCAN+rVV10": 0.14, "PBEsol": 0.68, "rev-vdW-DF2": 0.37, "HSE06+D3(BJ)": 0.3}, {"member": "3 atoms", "note": "Its flat form's atoms differ in height by 1.0 Å, so that form isn't a level layer. A reacted structure lies 3.8 eV lower in r²SCAN+rVV10. Its own record lists doubts.", "r²SCAN+rVV10": -0.26, "PBEsol": -0.11}, {"member": "4 atoms", "note": "Its flat form's atoms differ in height by 0.8 Å, so that form isn't a level layer. A reacted structure lies 2.7 eV lower in r²SCAN+rVV10. Its own record lists doubts.", "r²SCAN+rVV10": -1.26, "PBEsol": -1.18, "rev-vdW-DF2": -1.05, "HSE06+D3(BJ)": -1.34}, {"member": "5 atoms", "note": "Its flat form's atoms differ in height by 1.0 Å, so that form isn't a level layer. Its own record lists doubts.", "r²SCAN+rVV10": -1.29, "PBEsol": -1.32, "rev-vdW-DF2": -1.34}, {"member": "6 atoms", "note": "Its flat form's atoms differ in height by 1.0 Å, so that form isn't a level layer. A reacted structure lies 2.0 eV lower in r²SCAN+rVV10. Its own record lists doubts.", "r²SCAN+rVV10": -1.14, "PBEsol": -1.17, "rev-vdW-DF2": -1.16, "HSE06+D3(BJ)": -1.0}], "agreement": {"margin": 0.05, "all methods": {"on_each_member's_sign": {"agree": 5, "disagree": 0}, "on_each_pair's_order": {"agree": 8, "disagree": 1, "too_close_to_tell": 1}}, "PBEsol against r²SCAN+rVV10": {"on_each_member's_sign": {"agree": 5, "disagree": 0}, "on_each_pair's_order": {"agree": 8, "disagree": 0, "too_close_to_tell": 2}, "mean_difference": 0.142, "mean_absolute_difference_as_percent_of_the_mean_size": 20.3, "mean_absolute_difference_in_changes_between_members_as_percent_of_their_mean_size": 34.2}, "rev-vdW-DF2 against r²SCAN+rVV10": {"on_each_member's_sign": {"agree": 4, "disagree": 0}, "on_each_pair's_order": {"agree": 4, "disagree": 1, "too_close_to_tell": 1}, "mean_difference": 0.0925, "mean_absolute_difference_as_percent_of_the_mean_size": 13.3, "mean_absolute_difference_in_changes_between_members_as_percent_of_their_mean_size": 24.3}, "HSE06+D3(BJ) against r²SCAN+rVV10": {"on_each_member's_sign": {"agree": 3, "disagree": 0}, "on_each_pair's_order": {"agree": 3, "disagree": 0}, "mean_difference": 0.0733, "mean_absolute_difference_as_percent_of_the_mean_size": 15.0, "mean_absolute_difference_in_changes_between_members_as_percent_of_their_mean_size": 17.1}}}, {"quantity": "binding of the last atom, against a lone adatom, in eV", "methods_and_checks": ["Slab DFT in our DFT code, on the lowest flat and heaped clusters that a search with learned potentials and DFT found. Each semilocal method relaxed those, and any hybrid's or VASP's values are single points. A positive binding is a gain. One that breaks or much stretches a bond of the slab counts as reacted, and is used only where no other was found, or where most clusters react. A cluster is heaped if an atom sits on top of others, or stands over 1.2 Å above one and clearly further from the slab, so an upright one counts. Any other is called flat, and can be tilted, puckered or even three-dimensional. Either may be a saddle. This method missed our own marks against measurements. In r²SCAN+rVV10, dimers' binding on metals had a median error of 47% (0.09 eV; always guessing the measured median gives 34%), too strong in 6 of 14, with the right sign in 10 of 11 changes over 0.1 eV. Lone atoms' binding, nearly all on metals, had a median error of 26% (0.53 eV; always guessing the measured median gives 15%), too strong in 21 of 26, with the right sign in 48 of 62 changes over 0.1 eV. Whether the flat cluster of six is the lower gave the observed wetting in 50 of 59 pairs, and wrongly said 'wets' in 9 and 'does not wet' in 0, while guessing that metals alone are wetted gets 50. No nitride, silica or passivated face was among these. The search can miss a form's lowest cluster, and the slab, its mesh or a sheet's cell can be too small. A search of twice the effort from another seed, on 25 random pairs whose surface mostly stays intact, ended over 0.1 eV lower for 8 of 129 structures and as much higher for 1 (by at most 1.2 eV, or 11% of that one's binding against free atoms). It found 6 forms that the first hadn't, and missed 3. With a denser mesh (and a metal one layer thicker) or a wider sheet, the binding per atom of 12 clusters of four against free atoms moved by at most 0.09 eV (2%). Heaped less flat moved by at most 0.11 eV (10% of its mean size), but for one case whose new search missed the lowest heap, by 2.0 eV."], "members": [{"member": "2 atoms", "note": "A reacted structure lies 2.2 eV lower in r²SCAN+rVV10. Its own record lists doubts.", "r²SCAN+rVV10": 0.39, "PBEsol": 0.5, "rev-vdW-DF2": 0.55, "HSE06+D3(BJ)": 0.25}, {"member": "3 atoms", "note": "Its flat form's atoms differ in height by 1.0 Å, so that form isn't a level layer. A reacted structure lies 3.8 eV lower in r²SCAN+rVV10. Its own record lists doubts.", "r²SCAN+rVV10": 2.16, "PBEsol": 1.95, "rev-vdW-DF2": 2.0}, {"member": "4 atoms", "note": "Its flat form's atoms differ in height by 0.8 Å, so that form isn't a level layer. A reacted structure lies 2.7 eV lower in r²SCAN+rVV10. Its own record lists doubts.", "r²SCAN+rVV10": 2.14, "PBEsol": 2.29, "rev-vdW-DF2": 2.16}, {"member": "5 atoms", "note": "Its flat form's atoms differ in height by 1.0 Å, so that form isn't a level layer. Its own record lists doubts.", "r²SCAN+rVV10": 1.81, "PBEsol": 1.81, "rev-vdW-DF2": 1.93}, {"member": "6 atoms", "note": "Its flat form's atoms differ in height by 1.0 Å, so that form isn't a level layer. A reacted structure lies 2.0 eV lower in r²SCAN+rVV10. Its own record lists doubts.", "r²SCAN+rVV10": 1.67, "PBEsol": 1.8, "rev-vdW-DF2": 1.8}], "agreement": {"margin": 0.05, "all methods": {"on_each_member's_sign": {"agree": 5, "disagree": 0}, "on_each_pair's_order": {"agree": 8, "disagree": 0, "too_close_to_tell": 2}}, "PBEsol against r²SCAN+rVV10": {"on_each_member's_sign": {"agree": 5, "disagree": 0}, "on_each_pair's_order": {"agree": 8, "disagree": 0, "too_close_to_tell": 2}, "mean_difference": 0.036, "mean_absolute_difference_as_percent_of_the_mean_size": 7.3, "mean_absolute_difference_in_changes_between_members_as_percent_of_their_mean_size": 21.2}, "rev-vdW-DF2 against r²SCAN+rVV10": {"on_each_member's_sign": {"agree": 5, "disagree": 0}, "on_each_pair's_order": {"agree": 9, "disagree": 0, "too_close_to_tell": 1}, "mean_difference": 0.054, "mean_absolute_difference_as_percent_of_the_mean_size": 7.2, "mean_absolute_difference_in_changes_between_members_as_percent_of_their_mean_size": 18.7}}}, {"quantity": "energy per atom over the bulk metal, in eV", "methods_and_checks": ["Slab DFT in our DFT code, on the lowest flat and heaped clusters that a search with learned potentials and DFT found. Each semilocal method relaxed those, and any hybrid's or VASP's values are single points. A positive binding is a gain. One that breaks or much stretches a bond of the slab counts as reacted, and is used only where no other was found, or where most clusters react. A cluster is heaped if an atom sits on top of others, or stands over 1.2 Å above one and clearly further from the slab, so an upright one counts. Any other is called flat, and can be tilted, puckered or even three-dimensional. Either may be a saddle. This method missed our own marks against measurements. In r²SCAN+rVV10, dimers' binding on metals had a median error of 47% (0.09 eV; always guessing the measured median gives 34%), too strong in 6 of 14, with the right sign in 10 of 11 changes over 0.1 eV. Lone atoms' binding, nearly all on metals, had a median error of 26% (0.53 eV; always guessing the measured median gives 15%), too strong in 21 of 26, with the right sign in 48 of 62 changes over 0.1 eV. Whether the flat cluster of six is the lower gave the observed wetting in 50 of 59 pairs, and wrongly said 'wets' in 9 and 'does not wet' in 0, while guessing that metals alone are wetted gets 50. No nitride, silica or passivated face was among these. The search can miss a form's lowest cluster, and the slab, its mesh or a sheet's cell can be too small. A search of twice the effort from another seed, on 25 random pairs whose surface mostly stays intact, ended over 0.1 eV lower for 8 of 129 structures and as much higher for 1 (by at most 1.2 eV, or 11% of that one's binding against free atoms). It found 6 forms that the first hadn't, and missed 3. With a denser mesh (and a metal one layer thicker) or a wider sheet, the binding per atom of 12 clusters of four against free atoms moved by at most 0.09 eV (2%). Heaped less flat moved by at most 0.11 eV (10% of its mean size), but for one case whose new search missed the lowest heap, by 2.0 eV."], "members": [{"member": "2 atoms", "note": "A reacted structure lies 2.2 eV lower in r²SCAN+rVV10. Its own record lists doubts.", "r²SCAN+rVV10": 3.95, "PBEsol": 3.87, "rev-vdW-DF2": 3.78}, {"member": "3 atoms", "note": "Its flat form's atoms differ in height by 1.0 Å, so that form isn't a level layer. A reacted structure lies 3.8 eV lower in r²SCAN+rVV10. Its own record lists doubts.", "r²SCAN+rVV10": 3.29, "PBEsol": 3.3, "rev-vdW-DF2": 3.2}, {"member": "4 atoms", "note": "Its flat form's atoms differ in height by 0.8 Å, so that form isn't a level layer. A reacted structure lies 2.7 eV lower in r²SCAN+rVV10. Its own record lists doubts.", "r²SCAN+rVV10": 2.97, "PBEsol": 2.93, "rev-vdW-DF2": 2.88}, {"member": "5 atoms", "note": "Its flat form's atoms differ in height by 1.0 Å, so that form isn't a level layer. Its own record lists doubts.", "r²SCAN+rVV10": 2.84, "PBEsol": 2.81, "rev-vdW-DF2": 2.73}, {"member": "6 atoms", "note": "Its flat form's atoms differ in height by 1.0 Å, so that form isn't a level layer. A reacted structure lies 2.0 eV lower in r²SCAN+rVV10. Its own record lists doubts.", "r²SCAN+rVV10": 2.78, "PBEsol": 2.73, "rev-vdW-DF2": 2.65}], "agreement": {"margin": 0.04, "all methods": {"on_each_member's_sign": {"agree": 5, "disagree": 0}, "on_each_pair's_order": {"agree": 10, "disagree": 0}}, "PBEsol against r²SCAN+rVV10": {"on_each_member's_sign": {"agree": 5, "disagree": 0}, "on_each_pair's_order": {"agree": 10, "disagree": 0}, "mean_difference": -0.038, "mean_absolute_difference_as_percent_of_the_mean_size": 1.3, "mean_absolute_difference_in_changes_between_members_as_percent_of_their_mean_size": 7.2}, "rev-vdW-DF2 against r²SCAN+rVV10": {"on_each_member's_sign": {"agree": 5, "disagree": 0}, "on_each_pair's_order": {"agree": 10, "disagree": 0}, "mean_difference": -0.118, "mean_absolute_difference_as_percent_of_the_mean_size": 3.7, "mean_absolute_difference_in_changes_between_members_as_percent_of_their_mean_size": 7.2}}}]}